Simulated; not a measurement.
{"material": "Pnma LaYO₃(100) on P6₃/mmc WSe₂(0001)", "family": "junctions of semiconductors and insulators", "design": {"substrate": "WSe2", "film": "LaYO3", "fit": 1}, "method": "One abrupt interface between two stoichiometric slabs in vacuum, at 0 K, with the film strained to the substrate. Indices are on the axes of each space group's standard setting. Each crystal was relaxed beforehand in r²SCAN+rVV10 in VASP. The learned potential PET-MAD ranked its faces and endings, and with D3 chose the arrangement, and but for magnetic metals and some other magnets set the film's thinning and inner displacements and each slab's far face, which DFT holds as they are. r²SCAN+rVV10 in our DFT code (PAW, 480 eV, dipole correction) relaxed up to 6 Å on each side of the interface, and the same atoms of each slab alone, for up to three pairs of endings. The values are those of the pair with the highest work of separation less the cost of its two cuts, which is the potential's less what the bare slabs gain in DFT. Band edges are those of the unstrained bulk crystals in HSE06, plus any spin–orbit shift from r²SCAN in VASP, lined up by the atoms' potentials in each slab's middle, and followed to the interface along any field there.", "check_against_measurements": {"summary": "The valence offsets were compared with published measurements on 103 pairs, whatever face was measured, and the conduction offsets on 40, many of them derived from measured gaps. They were 0.91 and 0.93 eV off (root mean square). Half of the valence offsets were within 0.38 eV, but 19 missed by over 1 eV, and the worst by 3.9 eV. Sorted afterwards, those with a face that is said to be made neutral by a partly filled plane, or with a warning of a field, did no better than predicting no change, and those with a gap of over 6 eV were about 1.2 eV off. The work and the dipole are unchecked. About a fifth of the library was added after this comparison: most of its magnets, ordered alloys and semimetals, every crystal of over 24 atoms, and those with Pr, Nd or a noble gas.", "properties": {"valence offset": {"bar": "missed, with a mean error in a change of 0.92 eV, against a bar of 0.35 and 1.76 for predicting no change", "least_change_taken_as_resolved": "0.95 eV"}, "conduction offset": {"bar": "missed, with a mean error in a change of 0.70 eV, against a bar of 0.35 and 1.42 for predicting no change", "least_change_taken_as_resolved": "0.95 eV"}}}, "warnings": ["Nothing tests how far the two crystals would react in time, or whether this interface could be grown. Other faces, endings or oxygen contents can give very different values."], "substrate": {"formula": "WSe2", "space_group": "P6_3/mmc", "lattice_lengths_A": [3.299, 3.299, 13.083], "face": "(0001)", "cells_in_the_ending": 1, "outer_planes_before_relaxing": "Se, W at 1.7 Å", "on_the_relaxed_bare_face": "each element's outermost atom lies at a depth of 0.0 Å for Se and 1.7 Å for W", "hse06_gap_eV": 1.42, "r2scan_rvv10_gap_without_spin_orbit_coupling_eV": 1.12, "spin_orbit_coupling_included": true, "bare_ionisation_energy_eV": 5.12, "bare_electron_affinity_eV": 3.7}, "film": {"formula": "LaYO3", "space_group": "Pnma", "lattice_lengths_A": [6.075, 8.487, 5.868], "face": "(100)", "cells_in_the_ending": 1, "outer_planes_before_relaxing": "O₂, LaO at 0.8 Å, Y₂ at 1.2 Å, LaO at 1.5 Å", "on_the_relaxed_bare_face": "each element's outermost atom lies at a depth of 0.0 Å for O, 0.6 Å for La and 0.9 Å for Y", "note": "The lattice lengths are the unstrained crystal's, and the bare levels the strained film's.", "hse06_gap_eV": 6.36, "r2scan_rvv10_gap_without_spin_orbit_coupling_eV": 4.99, "spin_orbit_coupling_included": true, "bare_ionisation_energy_eV": 6.66, "bare_electron_affinity_eV": 0.31}, "fit": "2 cells of LaYO₃(100) on 10 of WSe₂(0001), with [001] along [1-100], in 94.3 Å² and 240 atoms; the film is strained by −2.6% and −2.8% in the plane and +2.3% along its normal", "values": {"valence_offset_eV": -1.55, "conduction_offset_eV": 3.39, "work_of_separation_J_per_m2": 0.45, "shortest_distance_across_A": 3.03, "interface_dipole_eV": -0.0, "alignment": "straddling (type I), with the lower conduction edge in WSe₂ and the higher valence edge in WSe₂"}, "standard_errors": {}, "definitions": {"valence_offset_eV": "The film's valence edge less the substrate's.", "conduction_offset_eV": "The film's conduction edge less the substrate's.", "work_of_separation_J_per_m2": "The energy to part the interface into two relaxed slabs, with the film still strained.", "shortest_distance_across_A": "The shortest distance between an atom of the substrate and one of the film.", "interface_dipole_eV": "How far joining raises the film's levels against the substrate's, from where a common vacuum level puts them."}, "search": ["the learned potential PET-MAD, with D3's dispersion, relaxed 32 placings, and has a work of separation of 0.59 J/m² for this one", "WSe₂ ends, before relaxing and in one cell of its face, in Se, W at 1.7 Å", "LaYO₃ ends, before relaxing and in one cell of its face, in O₂, LaO at 0.8 Å, Y₂ at 1.2 Å, LaO at 1.5 Å"], "other_endings": [], "bonding": "shortest distance across 3.03 Å (O–Se, the film's atom first); contacts within 1.17 times their covalent radii and 0.7 Å of both atoms' shortest: La–Se 3.2 per nm² at 3.34–3.69 Å, Y–Se 2.1 per nm² at 3.54–3.56 Å", "structure": {"cell_A": [[0.0, 5.715, 0.0], [-16.497, 0.0, 0.0], [0.0, 0.0, 56.0]], "symbols": "Se W Se Se W Se Se W Se Se W Se Se W Se Se W Se Se W Se Se W Se Se W Se Se W Se Se W Se Se W Se Se W Se Se W Se Se W Se Se W Se Se W Se Se W Se Se W Se Se W Se Se W Se Se W Se Se W Se Se W Se Se W Se Se W Se Se W Se Se W Se Se W Se Se W Se Se W Se Se W Se Se W Se Se W Se Se W Se Se W Se Se W Se Se W Se Se W Se Se W Se O O O La Y Y La O O O O O O La Y Y La O O O O O O La Y Y La O O O O O O La Y Y La O O O O O O La Y Y La O O O O O O La Y Y La O O O O O O La Y Y La O O O O O O La Y Y La O O O O O O La Y Y La O O O O O O La Y Y La O O O O O O La Y Y La O O O O O O La Y Y La O O O", "substrate_atoms": 120, "positions_from_the_learned_potential_A": [[-11.54, 0.95, 6.51], [-13.19, 1.9, 8.18], [-11.54, 0.95, 9.84], [-13.2, 1.9, 13.15], [-11.55, 0.95, 14.82], [-13.2, 1.9, 16.49], [-11.55, 0.95, 19.7], [-13.2, 1.9, 21.36], [-11.55, 0.95, 23.03], [-13.21, 2.13, 26.38], [-11.57, 1.18, 28.04], [-13.21, 2.16, 29.69], [-13.19, 3.8, 6.51], [-14.84, 4.76, 8.18], [-13.19, 3.8, 9.84], [-14.85, 4.76, 13.15], [-13.2, 3.81, 14.82], [-14.85, 4.76, 16.49], [-13.2, 3.81, 19.7], [-14.85, 4.76, 21.36], [-13.2, 3.81, 23.03], [-14.86, 5.0, 26.37], [-13.22, 4.05, 28.03], [-14.86, 5.0, 29.7], [-8.24, 0.95, 6.51], [-9.89, 1.9, 8.18], [-8.24, 0.95, 9.84], [-9.9, 1.9, 13.15], [-8.25, 0.95, 14.82], [-9.9, 1.9, 16.49], [-8.25, 0.95, 19.7], [-9.9, 1.9, 21.36], [-8.25, 0.95, 23.03], [-9.91, 2.11, 26.38], [-8.27, 1.15, 28.05], [-9.92, 2.11, 29.7], [-9.89, 3.8, 6.51], [-11.54, 4.76, 8.18], [-9.89, 3.8, 9.84], [-11.55, 4.76, 13.15], [-9.9, 3.81, 14.82], [-11.55, 4.76, 16.49], [-9.9, 3.81, 19.7], [-11.55, 4.76, 21.36], [-9.9, 3.81, 23.03], [-11.56, 4.98, 26.38], [-9.92, 4.01, 28.04], [-11.56, 4.98, 29.69], [-4.94, 0.95, 6.51], [-6.59, 1.9, 8.18], [-4.95, 0.95, 9.84], [-6.6, 1.9, 13.15], [-4.95, 0.95, 14.82], [-6.6, 1.9, 16.49], [-4.95, 0.95, 19.7], [-6.6, 1.9, 21.36], [-4.95, 0.95, 23.03], [-6.62, 2.09, 26.38], [-4.96, 1.14, 28.05], [-6.62, 2.1, 29.69], [-6.59, 3.8, 6.51], [-8.24, 4.76, 8.18], [-6.59, 3.8, 9.84], [-8.25, 4.76, 13.15], [-6.6, 3.81, 14.82], [-8.25, 4.76, 16.49], [-6.6, 3.81, 19.7], [-8.25, 4.76, 21.36], [-6.6, 3.81, 23.03], [-8.26, 4.97, 26.38], [-6.62, 4.0, 28.03], [-8.26, 4.95, 29.7], [-1.64, 0.95, 6.51], [-3.3, 1.9, 8.18], [-1.65, 0.95, 9.84], [-3.3, 1.9, 13.15], [-1.65, 0.95, 14.82], [-3.3, 1.9, 16.49], [-1.65, 0.95, 19.7], [-3.3, 1.9, 21.36], [-1.65, 0.95, 23.03], [-3.32, 2.1, 26.38], [-1.66, 1.17, 28.04], [-3.31, 2.1, 29.71], [-3.29, 3.8, 6.51], [-4.95, 4.76, 8.18], [-3.3, 3.8, 9.84], [-4.95, 4.76, 13.15], [-3.3, 3.81, 14.82], [-4.95, 4.76, 16.49], [-3.3, 3.81, 19.7], [-4.95, 4.76, 21.36], [-3.3, 3.81, 23.03], [-4.97, 4.96, 26.38], [-3.31, 4.0, 28.04], [-4.97, 4.93, 29.7], [-14.84, 0.95, 6.51], [-16.49, 1.9, 8.18], [-14.84, 0.95, 9.84], [-0.0, 1.9, 13.15], [-14.85, 0.95, 14.82], [-0.0, 1.9, 16.49], [-14.85, 0.95, 19.7], [-0.0, 1.9, 21.36], [-14.85, 0.95, 23.03], [-0.02, 2.13, 26.38], [-14.86, 1.19, 28.04], [-0.02, 2.15, 29.69], [-16.49, 3.8, 6.51], [-1.65, 4.76, 8.18], [-16.49, 3.8, 9.84], [-1.65, 4.76, 13.15], [-0.0, 3.81, 14.82], [-1.65, 4.76, 16.49], [-0.0, 3.81, 19.7], [-1.65, 4.76, 21.36], [-0.0, 3.81, 23.03], [-1.67, 4.98, 26.38], [-0.01, 4.04, 28.03], [-1.67, 4.97, 29.69], [-4.76, 3.6, 49.48], [-8.61, 3.6, 49.49], [-6.68, 0.81, 49.06], [-2.56, 4.33, 48.91], [-8.65, 1.62, 48.57], [-4.72, 1.62, 48.56], [-6.68, 4.37, 48.43], [-2.56, 2.1, 48.4], [-4.02, 5.52, 47.4], [-1.1, 5.52, 47.4], [-5.15, 2.51, 46.67], [-8.23, 2.51, 46.67], [-6.68, 5.12, 45.98], [-2.56, 1.37, 45.92], [-8.74, 4.37, 45.55], [-4.63, 4.37, 45.55], [-6.69, 1.58, 45.14], [-2.56, 3.61, 45.18], [-4.06, 0.42, 44.34], [-1.05, 0.44, 44.34], [-5.18, 3.29, 43.62], [-8.19, 3.29, 43.62], [-6.68, 0.74, 42.81], [-2.56, 4.45, 42.78], [-8.74, 1.49, 42.42], [-4.62, 1.49, 42.43], [-6.68, 4.25, 42.07], [-2.56, 2.24, 42.04], [-4.07, 5.4, 41.24], [-1.05, 5.42, 41.23], [-5.17, 2.55, 40.51], [-8.19, 2.54, 40.51], [-6.68, 5.1, 39.71], [-2.55, 1.4, 39.68], [-8.74, 4.35, 39.32], [-4.62, 4.35, 39.32], [-6.68, 1.59, 38.96], [-2.56, 3.6, 38.93], [-4.06, 0.42, 38.12], [-1.05, 0.44, 38.13], [-5.18, 3.29, 37.41], [-8.19, 3.29, 37.41], [-6.68, 0.77, 36.56], [-2.56, 4.44, 36.58], [-8.76, 1.51, 36.2], [-4.62, 1.51, 36.2], [-6.69, 4.23, 35.81], [-2.56, 2.25, 35.81], [-4.1, 5.38, 35.05], [-1.0, 5.35, 35.08], [-5.21, 2.7, 34.38], [-8.15, 2.7, 34.39], [-6.69, 4.94, 33.35], [-2.56, 1.5, 33.39], [-8.84, 4.47, 33.13], [-4.54, 4.48, 33.12], [-6.68, 1.49, 32.9], [-2.57, 3.66, 32.72], [-4.46, 0.79, 32.35], [-0.67, 0.74, 32.34], [-13.01, 3.6, 49.48], [-0.36, 3.6, 49.49], [-14.93, 0.81, 49.06], [-10.81, 4.33, 48.91], [-0.4, 1.62, 48.57], [-12.97, 1.62, 48.56], [-14.93, 4.37, 48.43], [-10.81, 2.1, 48.4], [-12.27, 5.52, 47.4], [-9.35, 5.52, 47.4], [-13.39, 2.51, 46.67], [-16.48, 2.51, 46.67], [-14.93, 5.12, 45.98], [-10.81, 1.37, 45.92], [-0.49, 4.37, 45.55], [-12.88, 4.37, 45.55], [-14.94, 1.58, 45.14], [-10.81, 3.61, 45.18], [-12.31, 0.42, 44.34], [-9.3, 0.44, 44.34], [-13.43, 3.29, 43.62], [-16.44, 3.29, 43.62], [-14.93, 0.74, 42.81], [-10.81, 4.45, 42.78], [-0.49, 1.49, 42.42], [-12.87, 1.49, 42.43], [-14.92, 4.25, 42.07], [-10.8, 2.24, 42.04], [-12.32, 5.4, 41.24], [-9.3, 5.42, 41.23], [-13.42, 2.55, 40.51], [-16.44, 2.54, 40.51], [-14.93, 5.1, 39.71], [-10.8, 1.4, 39.68], [-0.49, 4.35, 39.32], [-12.87, 4.35, 39.32], [-14.93, 1.59, 38.96], [-10.81, 3.6, 38.93], [-12.31, 0.42, 38.12], [-9.3, 0.44, 38.13], [-13.43, 3.29, 37.41], [-16.44, 3.29, 37.41], [-14.93, 0.75, 36.59], [-10.82, 4.43, 36.58], [-0.49, 1.51, 36.19], [-12.88, 1.51, 36.19], [-14.93, 4.23, 35.81], [-10.82, 2.25, 35.8], [-12.38, 5.34, 35.07], [-9.26, 5.37, 35.06], [-13.48, 2.66, 34.35], [-16.39, 2.66, 34.35], [-14.94, 4.98, 33.38], [-10.82, 1.5, 33.38], [-0.59, 4.45, 33.14], [-12.8, 4.46, 33.13], [-14.94, 1.47, 32.8], [-10.81, 3.66, 32.73], [-12.7, 0.74, 32.33], [-8.91, 0.78, 32.36]], "relaxed_positions_A": [[-11.54, 0.95, 6.51], [-13.19, 1.9, 8.18], [-11.54, 0.95, 9.84], [-13.2, 1.9, 13.15], [-11.55, 0.95, 14.82], [-13.2, 1.9, 16.49], [-11.55, 0.95, 19.7], [-13.2, 1.9, 21.36], [-11.55, 0.95, 23.03], [-13.2, 2.04, 26.29], [-11.56, 1.08, 27.97], [-13.21, 2.07, 29.62], [-13.19, 3.8, 6.51], [-14.84, 4.76, 8.18], [-13.19, 3.8, 9.84], [-14.85, 4.76, 13.15], [-13.2, 3.81, 14.82], [-14.85, 4.76, 16.49], [-13.2, 3.81, 19.7], [-14.85, 4.76, 21.36], [-13.2, 3.81, 23.03], [-14.86, 4.91, 26.29], [-13.21, 3.96, 27.95], [-14.86, 4.9, 29.62], [-8.24, 0.95, 6.51], [-9.89, 1.9, 8.18], [-8.24, 0.95, 9.84], [-9.9, 1.9, 13.15], [-8.25, 0.95, 14.82], [-9.9, 1.9, 16.49], [-8.25, 0.95, 19.7], [-9.9, 1.9, 21.36], [-8.25, 0.95, 23.03], [-9.91, 2.02, 26.3], [-8.28, 1.06, 27.99], [-9.92, 2.03, 29.64], [-9.89, 3.8, 6.51], [-11.54, 4.76, 8.18], [-9.89, 3.8, 9.84], [-11.55, 4.76, 13.15], [-9.9, 3.81, 14.82], [-11.55, 4.76, 16.49], [-9.9, 3.81, 19.7], [-11.55, 4.76, 21.36], [-9.9, 3.81, 23.03], [-11.55, 4.9, 26.29], [-9.92, 3.92, 27.96], [-11.56, 4.89, 29.63], [-4.94, 0.95, 6.51], [-6.59, 1.9, 8.18], [-4.95, 0.95, 9.84], [-6.6, 1.9, 13.15], [-4.95, 0.95, 14.82], [-6.6, 1.9, 16.49], [-4.95, 0.95, 19.7], [-6.6, 1.9, 21.36], [-4.95, 0.95, 23.03], [-6.61, 2.0, 26.33], [-4.94, 1.06, 27.99], [-6.61, 2.02, 29.63], [-6.59, 3.8, 6.51], [-8.24, 4.76, 8.18], [-6.59, 3.8, 9.84], [-8.25, 4.76, 13.15], [-6.6, 3.81, 14.82], [-8.25, 4.76, 16.49], [-6.6, 3.81, 19.7], [-8.25, 4.76, 21.36], [-6.6, 3.81, 23.03], [-8.26, 4.88, 26.31], [-6.61, 3.92, 27.97], [-8.27, 4.86, 29.64], [-1.64, 0.95, 6.51], [-3.3, 1.9, 8.18], [-1.65, 0.95, 9.84], [-3.3, 1.9, 13.15], [-1.65, 0.95, 14.82], [-3.3, 1.9, 16.49], [-1.65, 0.95, 19.7], [-3.3, 1.9, 21.36], [-1.65, 0.95, 23.03], [-3.31, 2.01, 26.31], [-1.66, 1.08, 27.98], [-3.3, 2.02, 29.65], [-3.29, 3.8, 6.51], [-4.95, 4.76, 8.18], [-3.3, 3.8, 9.84], [-4.95, 4.76, 13.15], [-3.3, 3.81, 14.82], [-4.95, 4.76, 16.49], [-3.3, 3.81, 19.7], [-4.95, 4.76, 21.36], [-3.3, 3.81, 23.03], [-4.96, 4.87, 26.31], [-3.31, 3.92, 27.97], [-4.95, 4.86, 29.64], [-14.84, 0.95, 6.51], [-16.49, 1.9, 8.18], [-14.84, 0.95, 9.84], [0.0, 1.9, 13.15], [-14.85, 0.95, 14.82], [0.0, 1.9, 16.49], [-14.85, 0.95, 19.7], [0.0, 1.9, 21.36], [-14.85, 0.95, 23.03], [-0.02, 2.04, 26.3], [-14.86, 1.1, 27.96], [-0.01, 2.06, 29.62], [-16.49, 3.8, 6.51], [-1.65, 4.76, 8.18], [-16.49, 3.8, 9.84], [-1.65, 4.76, 13.15], [0.0, 3.81, 14.82], [-1.65, 4.76, 16.49], [0.0, 3.81, 19.7], [-1.65, 4.76, 21.36], [0.0, 3.81, 23.03], [-1.67, 4.89, 26.3], [-0.01, 3.95, 27.95], [-1.66, 4.89, 29.63], [-4.76, 3.58, 49.49], [-8.61, 3.58, 49.49], [-6.69, 0.78, 49.06], [-2.56, 4.3, 48.92], [-8.65, 1.59, 48.57], [-4.73, 1.59, 48.57], [-6.69, 4.34, 48.43], [-2.56, 2.07, 48.41], [-4.03, 5.49, 47.4], [-1.1, 5.49, 47.41], [-5.15, 2.48, 46.68], [-8.23, 2.48, 46.68], [-6.69, 5.09, 45.99], [-2.56, 1.34, 45.93], [-8.74, 4.35, 45.56], [-4.63, 4.34, 45.56], [-6.69, 1.55, 45.14], [-2.56, 3.59, 45.19], [-4.06, 0.4, 44.34], [-1.05, 0.41, 44.35], [-5.18, 3.27, 43.63], [-8.19, 3.26, 43.63], [-6.68, 0.71, 42.82], [-2.56, 4.42, 42.79], [-8.74, 1.47, 42.43], [-4.62, 1.47, 42.43], [-6.68, 4.23, 42.08], [-2.56, 2.22, 42.05], [-4.07, 5.37, 41.25], [-1.06, 5.39, 41.24], [-5.17, 2.53, 40.52], [-8.19, 2.52, 40.51], [-6.68, 5.08, 39.71], [-2.56, 1.37, 39.68], [-8.75, 4.32, 39.33], [-4.62, 4.32, 39.33], [-6.69, 1.56, 38.97], [-2.56, 3.57, 38.94], [-4.06, 0.4, 38.13], [-1.05, 0.41, 38.13], [-5.18, 3.27, 37.41], [-8.19, 3.26, 37.41], [-6.69, 0.74, 36.51], [-2.57, 4.42, 36.6], [-8.76, 1.49, 36.21], [-4.61, 1.49, 36.21], [-6.69, 4.2, 35.81], [-2.56, 2.23, 35.81], [-4.11, 5.37, 35.04], [-1.01, 5.35, 35.06], [-5.19, 2.67, 34.38], [-8.18, 2.67, 34.38], [-6.69, 4.88, 33.29], [-2.56, 1.48, 33.4], [-8.85, 4.44, 33.13], [-4.53, 4.44, 33.13], [-6.69, 1.45, 32.92], [-2.56, 3.64, 32.68], [-4.47, 0.75, 32.31], [-0.67, 0.7, 32.29], [-13.01, 3.58, 49.49], [-0.36, 3.58, 49.49], [-14.93, 0.78, 49.06], [-10.81, 4.3, 48.92], [-0.4, 1.59, 48.57], [-12.97, 1.59, 48.57], [-14.94, 4.34, 48.43], [-10.81, 2.07, 48.41], [-12.27, 5.49, 47.4], [-9.35, 5.49, 47.41], [-13.4, 2.48, 46.68], [-16.48, 2.48, 46.68], [-14.94, 5.09, 45.99], [-10.81, 1.34, 45.93], [-0.49, 4.35, 45.56], [-12.88, 4.34, 45.56], [-14.94, 1.55, 45.14], [-10.81, 3.59, 45.19], [-12.31, 0.4, 44.34], [-9.3, 0.41, 44.35], [-13.43, 3.27, 43.63], [-16.44, 3.26, 43.63], [-14.93, 0.71, 42.82], [-10.81, 4.42, 42.79], [-0.5, 1.47, 42.43], [-12.87, 1.47, 42.43], [-14.93, 4.23, 42.08], [-10.81, 2.22, 42.05], [-12.32, 5.37, 41.25], [-9.3, 5.39, 41.24], [-13.42, 2.53, 40.52], [-16.44, 2.52, 40.51], [-14.93, 5.08, 39.71], [-10.8, 1.37, 39.68], [-0.5, 4.32, 39.33], [-12.87, 4.32, 39.33], [-14.93, 1.56, 38.97], [-10.81, 3.57, 38.94], [-12.31, 0.4, 38.13], [-9.3, 0.41, 38.13], [-13.43, 3.27, 37.41], [-16.44, 3.26, 37.41], [-14.93, 0.73, 36.54], [-10.81, 4.42, 36.6], [-0.5, 1.48, 36.2], [-12.87, 1.48, 36.21], [-14.94, 4.2, 35.82], [-10.82, 2.23, 35.81], [-12.36, 5.35, 35.05], [-9.27, 5.37, 35.04], [-13.46, 2.62, 34.35], [-16.41, 2.63, 34.35], [-14.94, 4.91, 33.33], [-10.82, 1.48, 33.4], [-0.6, 4.43, 33.15], [-12.78, 4.43, 33.15], [-14.93, 1.44, 32.83], [-10.81, 3.63, 32.68], [-12.7, 0.7, 32.28], [-8.91, 0.74, 32.31]], "largest_force_eV_per_A": 0.032}, "run_times": ["structure search with the learned potential PET-MAD and D3 (240 atoms): 609 s on 16 vCPUs (AMD EPYC).", "r²SCAN+rVV10 potentials and edges of a bulk crystal in our DFT code, 2 runs (6 to 20 atoms): 6 to 8 s each on 16 vCPUs (AMD EPYC).", "HSE06 band edges of a bulk crystal in our DFT code (6 atoms): 15 s on 16 vCPUs (AMD EPYC).", "HSE06 band edges of a bulk crystal in our DFT code (20 atoms): 29 s on 60 vCPUs (AMD EPYC).", "r²SCAN+rVV10 relaxation of a slab in our DFT code, 3 runs (120 to 240 atoms): 118 to 3,885 s each on 16 vCPUs (AMD EPYC).", "r²SCAN+rVV10 single point of a slab in our DFT code, 3 runs (120 to 240 atoms): 103 to 666 s each on 16 vCPUs (AMD EPYC)."]}